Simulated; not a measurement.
{"property": "local vibrational modes of a defect", "host": "quartz-type GeO₂", "formula": "GeO2", "defect": "P on a site of Ge paired with Y on a site of Ge", "symbol": "P_Ge–Y_Ge", "charge": "0", "space_group_of_the_host": "P3_121", "series": ["Local modes of P on a site of Ge paired with another defect, in quartz-type GeO₂", "Local modes of P_Ge–Y_Ge in quartz-type GeO₂, by charge", "Local modes of P_Ge–Y_Ge(0) across hosts"], "method": "Every value is calculated by DFT, and not measured, in the plane-wave PAW program VASP 6.6.1, and is in the meta-GGA r²SCAN unless it's under another method's name. The cell has 72 sites, on the lattice of r²SCAN in our DFT code, with one mean-value k-point, a cutoff of 500 eV and the PAW files Ge_d, O_GW_new, P_GW and Y_sv. Each run began with a rough one in PBEsol. The form and spin that it starts from were the lowest at this charge in HSE06, in a search of many sites, shapes and spins in our DFT code, on an earlier build, in which this charge is stable for some Fermi levels. That leaves out states whose carrier spreads into the host's bands. Such a search misses a lower form in about 4% of cases. r²SCAN relaxed that start, and moved the light atom (P#1) by ±0.02 Å along three axes. The other force constants began as the perfect supercell's in r²SCAN, with guessed springs for new bonds. Those that a local mode needs were then calculated, by further moves along it, until at least 95% of it lay along calculated moves. That analysis is by our own code. To compare methods, the screened hybrid HSE06 and the GGAs PBEsol and RPBE were each set to relax the defect in that cell, and to move it there along the highest of those modes, up to three (only the highest of a degenerate set), allowing for a small change in their shape. All keep that one lattice. Each method's own would change its values. There is no dispersion term, spin–orbit coupling, temperature or zero-point expansion of the lattice.", "lab_check": "For modes of heavier atoms, r²SCAN passed a check against 45 measured lines in semiconductors, with none in an oxide. It found no mode for one. Its harmonic values of the rest were 2.0% off on average and 9% at worst, and its changes between defects in one host were 8% off, with the right sign in 269 of the 270 that were over 3%. HSE06 was about 2% off, and PBEsol and RPBE 3 to 4% too low. Over both H and heavier atoms, 45 isotope shifts were 4.6% off. Most of the measured lines were read in abstracts, reviews and tables, and no mode in a gap of the host's bands was among them.", "known_error": "In 95 defects in oxides, nitrides and other crystals with wide gaps, a cell of about twice this size changed local modes by 0.5% on average and 2.6% at most, but for one that relaxed otherwise. A 2×2×2 k-mesh changed those of about 120 defects by 0.2% on average and 3% at most. Harder PAW files at 950 eV changed 115 defects' modes by 0.5% on average and 7% at most. Moving every atom changed three defects' by at most 0.2%. A mode near a band's edge can count as local in one cell and not in another, and one can be missed if it's weakly localised, above all in a gap, or if it lies mostly on a displaced neighbour. Under 1,000 cm⁻¹ HSE06's values, which come from its forces, are now and then rough. ", "definitions": "A local mode here lies outside the perfect crystal's phonon bands (over 1% above their top, or in a gap and 2.5% clear of them), and has at least 30% of its kinetic energy on the light atoms and their neighbours. The defect's other atoms may have modes of their own, which are given apart, and only where they were calculated and lie over 2% above the bands. The point group is that of the atoms within about 3 Å of the defect, to 0.05 Å. Modes that it makes degenerate are given as one, at their mean, since the cell's shape and its k-points can split them, and can lower the point group too. Wavenumbers are harmonic unless they're called anharmonic, and are for each element's commonest isotope. Whether a mode shows in infrared absorption or Raman scattering isn't calculated. A light atom's force constants and own wavenumbers are with every other atom held, along its three principal axes, and aren't lines of a spectrum. Its quartiles are those of the wavenumbers among which its kinetic energy along that axis is shared once all atoms move. Inside the host's bands these are rough, since they rest mostly on the perfect crystal's force constants, and are no sharp lines. A small v is a vacancy.", "notes": ["The perfect host's force constants were calculated with the PAW file Ge_d_GW in place of Ge_d."], "structure_in_r²SCAN": {"shape": "One P lies on a 4-fold site of Ge, with 4 O at 1.49 to 1.56 Å. One Y lies on a 4-fold site of Ge, with 4 O at 2.08 to 2.20 Å. Those two atoms are 3.35 Å apart.", "point_group": "C1", "atoms_Å": {"P#1": "0.000 0.000 0.000", "O#2": "1.420 0.260 -0.375", "O#3": "-0.691 1.305 0.445", "O#4": "-0.743 -0.576 -1.247", "O#5": "-0.129 -1.030 1.170", "Y#6": "2.630 -0.612 -1.987", "Ge#7": "-2.392 -0.428 -1.928", "Ge#8": "0.970 -2.367 1.661"}, "largest_force_left_eV/Å": 0.008}, "electrons_in_r²SCAN": {"net_spin_μB": 0, "least_gap_within_one_spin_at_the_k_point_eV": 4.04, "energies_of_other_net_spins_above_it_unrelaxed_eV": {"2 μB": 4.31}}, "top_of_the_host's_phonon_bands_in_r²SCAN": "985 cm⁻¹, from the force constants of a perfect cell of 126 sites. Those lack the long-range field of the longest longitudinal optical waves, which may lie higher, or in a gap. Without that field a gap among the optical bands can also close, and a mode in it then isn't listed.", "local_modes": [{"r²SCAN_wavenumber_cm⁻¹": 1192, "degeneracy": 1, "lies": "21% above the host's phonon bands", "motion": "It mainly stretches O#2–P#1.", "shares_of_its_kinetic_energy": {"O#2": 0.57, "P#1": 0.39, "O#3": 0.02}, "moves_for_a_longest_of_1": {"P#1": "-0.57 -0.04 0.17", "O#2": "0.95 0.15 -0.28", "O#3": "0.10 -0.15 -0.08", "O#4": "0.05 0.02 0.04", "O#5": "0.03 0.04 -0.06"}, "changes_of_bonds_with_those_moves": {"P#1–O#2": 1.59, "P#1–O#3": -0.47, "P#1–O#4": -0.21, "P#1–O#5": -0.28}, "direction_of_P#1's_move": "73° from the c axis", "isotopes_in_r²SCAN": [{"change": "¹⁸O in place of ¹⁶O at O#2", "wavenumber_cm⁻¹": 1156, "shift_cm⁻¹": -35.9}], "by_method_cm⁻¹": {"r²SCAN": 1192, "HSE06": 1212, "PBEsol": 1163, "RPBE": 1148}, "methods'_range_as_%_of_their_mean": 5.5}, {"r²SCAN_wavenumber_cm⁻¹": 1079, "degeneracy": 1, "lies": "9% above the host's phonon bands", "motion": "It mainly stretches O#3–P#1.", "shares_of_its_kinetic_energy": {"O#3": 0.66, "P#1": 0.21, "O#2": 0.05}, "moves_for_a_longest_of_1": {"P#1": "0.06 -0.39 -0.10", "O#2": "0.26 0.02 -0.09", "O#3": "-0.51 0.73 0.45"}, "changes_of_bonds_with_those_moves": {"P#1–O#2": 0.26, "P#1–O#3": 1.36, "P#1–O#4": -0.22, "P#1–O#5": -0.22}, "direction_of_P#1's_move": "75° from the c axis", "isotopes_in_r²SCAN": [{"change": "¹⁸O in place of ¹⁶O at O#3", "wavenumber_cm⁻¹": 1043, "shift_cm⁻¹": -36.3}], "by_method_cm⁻¹": {"r²SCAN": 1079, "HSE06": 1106, "PBEsol": 1046, "RPBE": 1023}, "methods'_range_as_%_of_their_mean": 7.8}, {"r²SCAN_wavenumber_cm⁻¹": 1037, "degeneracy": 1, "lies": "5% above the host's phonon bands, but so near them that the longest longitudinal optical waves, which the cell lacks, may reach it", "motion": "It mainly stretches O#4–P#1.", "shares_of_its_kinetic_energy": {"O#4": 0.62, "P#1": 0.21}, "moves_for_a_longest_of_1": {"P#1": "0.17 0.05 0.38", "O#2": "0.14 0.02 -0.04", "O#3": "-0.07 0.06 0.04", "O#4": "-0.66 -0.25 -0.71", "O#5": "0.00 0.11 -0.11"}, "changes_of_bonds_with_those_moves": {"P#1–O#4": 1.37, "P#1–O#5": -0.4}, "direction_of_P#1's_move": "25° from the c axis", "isotopes_in_r²SCAN": [{"change": "¹⁸O in place of ¹⁶O at O#4", "no_value": "It then mixes with other modes, or no longer counts as local."}], "by_method_cm⁻¹": {"r²SCAN": 1037, "HSE06": 1065, "PBEsol": 1009, "RPBE": 975}, "methods'_range_as_%_of_their_mean": 8.8}, {"r²SCAN_wavenumber_cm⁻¹": 1012, "degeneracy": 1, "lies": "3% above the host's phonon bands, but so near them that the longest longitudinal optical waves, which the cell lacks, may reach it", "motion": "It mainly stretches O#5–P#1.", "shares_of_its_kinetic_energy": {"O#5": 0.62, "P#1": 0.14, "O#4": 0.06, "O#2": 0.03, "O#3": 0.03}, "moves_for_a_longest_of_1": {"P#1": "0.00 0.26 -0.21", "O#2": "0.22 -0.01 -0.07", "O#3": "-0.11 0.14 0.11", "O#4": "-0.21 -0.08 -0.22", "O#5": "0.12 -0.74 0.66"}, "changes_of_bonds_with_those_moves": {"P#1–O#2": 0.12, "P#1–O#4": 0.23, "P#1–O#5": 1.31}, "isotopes_in_r²SCAN": [{"change": "¹⁸O in place of ¹⁶O at O#5", "no_value": "It then mixes with other modes, or no longer counts as local."}]}, {"r²SCAN_wavenumber_cm⁻¹": 670, "degeneracy": 1, "lies": "in the gap between the host's phonon bands, from 613 to 855 cm⁻¹", "shares_of_its_kinetic_energy": {"P#1": 0.31, "O#4": 0.27, "O#3": 0.16, "O#2": 0.11, "Ge#7": 0.05, "O#5": 0.03}, "moves_for_a_longest_of_1": {"P#1": "0.00 0.63 0.44", "O#2": "-0.08 -0.51 -0.39", "O#3": "-0.46 0.03 0.61", "O#4": "0.87 -0.49 -0.01", "O#5": "0.02 -0.12 -0.31", "Ge#7": "-0.18 0.05 -0.05"}, "changes_of_bonds_with_those_moves": {"P#1–O#3": -0.25, "P#1–O#4": 0.35}, "direction_of_P#1's_move": "55° from the c axis"}, {"r²SCAN_wavenumber_cm⁻¹": 660, "degeneracy": 1, "lies": "in the gap between the host's phonon bands, from 613 to 855 cm⁻¹", "shares_of_its_kinetic_energy": {"O#5": 0.35, "P#1": 0.24, "O#3": 0.17, "Ge#8": 0.08, "O#4": 0.07, "O#2": 0.04}, "moves_for_a_longest_of_1": {"P#1": "0.04 0.35 -0.49", "O#2": "0.31 -0.10 0.08", "O#3": "-0.19 -0.38 0.56", "O#4": "-0.40 -0.10 0.13", "O#5": "-0.78 0.63 0.05", "Ge#7": "0.07 0.00 0.02", "Ge#8": "0.15 -0.15 0.05"}, "changes_of_bonds_with_those_moves": {"P#1–O#3": -0.21, "P#1–O#4": -0.12, "P#1–O#5": 0.28}, "direction_of_P#1's_move": "35° from the c axis", "isotopes_in_r²SCAN": [{"change": "¹⁸O in place of ¹⁶O at O#5", "wavenumber_cm⁻¹": 648, "shift_cm⁻¹": -12.6}]}, {"r²SCAN_wavenumber_cm⁻¹": 412, "degeneracy": 1, "lies": "in the gap between the host's phonon bands, from 330 to 444 cm⁻¹", "motion": "It's mostly a motion of other atoms, with under a tenth of its kinetic energy on P#1.", "shares_of_its_kinetic_energy": {"O#3": 0.28, "O#4": 0.19, "O#5": 0.14, "O#2": 0.13, "P#1": 0.08, "Ge#8": 0.02}, "moves_for_a_longest_of_1": {"P#1": "0.10 0.30 -0.23", "O#2": "0.43 -0.23 0.47", "O#3": "0.16 0.70 -0.69", "O#4": "-0.13 -0.75 0.30", "O#5": "-0.06 -0.25 -0.66", "Ge#7": "-0.06 0.02 -0.02", "Ge#8": "0.08 -0.10 0.03"}, "changes_of_bonds_with_those_moves": {"P#1–O#3": 0.18}}, {"r²SCAN_wavenumber_cm⁻¹": 383, "degeneracy": 1, "lies": "in the gap between the host's phonon bands, from 330 to 444 cm⁻¹", "motion": "It's mostly a motion of other atoms, with under a tenth of its kinetic energy on P#1.", "shares_of_its_kinetic_energy": {"O#2": 0.42, "O#4": 0.14, "O#5": 0.11, "P#1": 0.08, "O#3": 0.06, "Y#6": 0.05, "Ge#7": 0.04}, "moves_for_a_longest_of_1": {"P#1": "-0.16 -0.03 -0.27", "O#2": "-0.13 -0.83 -0.55", "O#3": "0.25 0.21 -0.18", "O#4": "0.20 0.08 -0.53", "O#5": "0.26 0.40 0.15", "Y#6": "-0.07 0.06 0.11", "Ge#7": "0.12 0.00 0.06", "Ge#8": "0.04 -0.08 0.00"}, "isotopes_in_r²SCAN": [{"change": "¹⁸O in place of ¹⁶O at O#2", "wavenumber_cm⁻¹": 374, "shift_cm⁻¹": -9.6}]}, {"r²SCAN_wavenumber_cm⁻¹": 369, "degeneracy": 1, "lies": "in the gap between the host's phonon bands, from 330 to 444 cm⁻¹", "shares_of_its_kinetic_energy": {"P#1": 0.19, "O#3": 0.15, "O#5": 0.12, "O#4": 0.11, "O#2": 0.11, "Ge#7": 0.08, "Ge#8": 0.07}, "moves_for_a_longest_of_1": {"P#1": "0.60 -0.35 -0.38", "O#2": "0.77 -0.15 0.30", "O#3": "0.24 -0.85 0.47", "O#4": "0.36 -0.74 -0.19", "O#5": "0.82 0.25 0.09", "Y#6": "-0.09 0.04 0.08", "Ge#7": "-0.32 0.01 -0.10", "Ge#8": "-0.19 0.22 -0.08"}, "changes_of_bonds_with_those_moves": {"P#1–O#4": 0.11}}], "light_atoms_in_r²SCAN": [{"atom": "P#1", "neighbours_Å": {"O#2": 1.491, "O#3": 1.542, "O#4": 1.562, "O#5": 1.564}, "principal_axes": [{"axis": "-0.95 0.04 0.30", "force_constant_eV/Å²": 77.7, "own_wavenumber_cm⁻¹": 826, "quartiles_cm⁻¹": [370, 590, 1190]}, {"axis": "-0.11 -0.98 -0.20", "force_constant_eV/Å²": 57.4, "own_wavenumber_cm⁻¹": 710, "quartiles_cm⁻¹": [270, 670, 1010]}, {"axis": "0.29 -0.22 0.93", "force_constant_eV/Å²": 54.8, "own_wavenumber_cm⁻¹": 694, "quartiles_cm⁻¹": [380, 660, 1010]}]}], "bonds_by_method_Å": {"mean from P#1 to O#2 and O#3": {"r²SCAN": 1.517, "HSE06": 1.513, "PBEsol": 1.528, "RPBE": 1.535}}, "host_crystal": {"primitive_cell_Å": ["4.9873 0.0000 0.0000", "-2.4936 4.3191 0.0000", "0.0000 0.0000 5.6746"], "supercell_matrices": {"72 sites": [[-1, -2, -1], [1, 2, -1], [2, 0, 1]]}}, "run_times": ["r²SCAN relaxation, force constants and local modes, in VASP, in the small cell (72 atoms): 7,134 s on 16 vCPUs (Intel Xeon).", "HSE06 relaxation and displacements, in VASP, in the small cell (72 atoms): 5,106 s on 32 vCPUs (AMD EPYC).", "PBEsol relaxation and displacements, in VASP, in the small cell (72 atoms): 671 s on 16 vCPUs (AMD EPYC).", "RPBE relaxation and displacements, in VASP, in the small cell (72 atoms): 562 s on 16 vCPUs (Intel Xeon).", "r²SCAN single point at another spin, in VASP, in the small cell (72 atoms): 367 s on 16 vCPUs (AMD EPYC)."]}